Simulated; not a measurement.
{"series": "Cl in conducting carbides, between the sites", "what_changes": "the host", "about": "These values are gathered from the members' own records, and the series may have further members that aren't given here. A pair of members is compared in the methods that have both. The methods disagree on it if two put it in opposite orders, each by more than any stated margin, and it's otherwise too close to tell if one is within that margin. Signs are counted likewise. A percentage is null where the mean size is within the margin. Agreement between methods doesn't show that they're right.", "quantities": [{"quantity": "the static solution energy from the guest's element, in eV", "methods_and_checks": ["The guest's element is taken as Cl₂ gas. Calculated in VASP, in an ideal crystal, at r²SCAN's structures, which began from learned potentials' searches. The other methods are single points. We found no sound measurement for this sort of guest and host, so these values are unchecked."], "members": [{"member": "TiC", "note": "In its lowest form the guest has taken a host atom's site, and pushed that atom out. In the lowest interstitial at least one of the host's atoms has left its own site, which may take a high barrier. The values assume that such an atom stays near, though it may go off altogether and leave the guest with a vacancy. Its own record lists a doubt.", "r²SCAN": 3.69, "r²SCAN+rVV10": 3.59, "PBEsol": 3.32, "RPBE": 3.89}, {"member": "Ti₂AlC", "r²SCAN": 0.71, "r²SCAN+rVV10": 0.54, "PBEsol": 0.58, "RPBE": 1.17}, {"member": "Ti₃SiC₂", "note": "In its lowest form the guest has taken a host atom's site, and pushed that atom out. In the lowest interstitial at least one of the host's atoms has left its own site, which may take a high barrier. The values assume that such an atom stays near, though it may go off altogether and leave the guest with a vacancy. By the quicker settings, the guest in the undisturbed crystal lies about 8.7 eV higher, and would have a higher solution energy, a stronger binding to vacancies and perhaps a lower barrier, by up to that much. Its own record lists a doubt.", "r²SCAN": 1.04, "r²SCAN+rVV10": 0.91, "PBEsol": 1.19, "RPBE": 1.56}, {"member": "VC", "note": "In its lowest form the guest has taken a host atom's site, and pushed that atom out. In the lowest interstitial at least one of the host's atoms has left its own site, which may take a high barrier. The values assume that such an atom stays near, though it may go off altogether and leave the guest with a vacancy. By the quicker settings, the guest in the undisturbed crystal lies about 6.4 eV higher, and would have a higher solution energy, a stronger binding to vacancies and perhaps a lower barrier, by up to that much. Its own record lists a doubt.", "r²SCAN": 5.4, "r²SCAN+rVV10": 5.32, "PBEsol": 5.2, "RPBE": 5.47}, {"member": "V₂AlC", "r²SCAN": 3.23, "r²SCAN+rVV10": 3.08, "PBEsol": 2.98, "RPBE": 3.43}, {"member": "ZrC", "note": "In its lowest form the guest has taken a host atom's site, and pushed that atom out.", "r²SCAN": 2.65, "r²SCAN+rVV10": 2.57, "PBEsol": 2.84, "RPBE": 3.21}, {"member": "NbC", "note": "In its lowest form the guest has taken a host atom's site, and pushed that atom out. Its own record lists a doubt.", "r²SCAN": 6.64, "r²SCAN+rVV10": 6.53, "PBEsol": 6.63, "RPBE": 6.98}, {"member": "Mo₂C", "note": "This crystal has empty places, and in the lowest interstitial at least one of its atoms has left its own site, which may take a high barrier. The values assume that such an atom stays near, though it may go off altogether and leave the guest with a vacancy. By the quicker settings, the guest in the undisturbed crystal lies about 0.4 eV higher, and would have a higher solution energy, a stronger binding to vacancies and perhaps a lower barrier, by up to that much. Its own record lists a doubt.", "r²SCAN": 4.87, "r²SCAN+rVV10": 4.72, "PBEsol": 4.74, "RPBE": 5.34}, {"member": "hexagonal MoC", "note": "In its lowest form the guest has taken a host atom's site, and pushed that atom out. In the lowest interstitial at least one of the host's atoms has left its own site, which may take a high barrier. The values assume that such an atom stays near, though it may go off altogether and leave the guest with a vacancy. By the quicker settings, the guest in the undisturbed crystal lies about 5.3 eV higher, and would have a higher solution energy, a stronger binding to vacancies and perhaps a lower barrier, by up to that much. Its own record lists a doubt.", "r²SCAN": 6.1, "r²SCAN+rVV10": 5.9, "PBEsol": 5.56, "RPBE": 6.48}, {"member": "HfC", "note": "In its lowest form the guest has taken a host atom's site, and pushed that atom out.", "r²SCAN": 4.18, "r²SCAN+rVV10": 4.08, "PBEsol": 4.24, "RPBE": 4.63}, {"member": "TaC", "note": "In its lowest form the guest has taken a host atom's site, and pushed that atom out. Its own record lists a doubt.", "r²SCAN": 8.1, "r²SCAN+rVV10": 8.01, "PBEsol": 8.23, "RPBE": 8.46}, {"member": "Ta₂AlC", "r²SCAN": 2.14, "r²SCAN+rVV10": 1.96, "PBEsol": 1.93, "RPBE": 2.53}, {"member": "Ta₂C", "note": "In its lowest form the guest has taken a host atom's site, and pushed that atom out. This crystal has empty places, and in the lowest interstitial at least one of its atoms has left its own site, which may take a high barrier. The values assume that such an atom stays near, though it may go off altogether and leave the guest with a vacancy. By the quicker settings, the guest in the undisturbed crystal lies about 0.4 eV higher, and would have a higher solution energy, a stronger binding to vacancies and perhaps a lower barrier, by up to that much. Its own record lists a doubt.", "r²SCAN": 4.68, "r²SCAN+rVV10": 4.49, "PBEsol": 3.64, "RPBE": 4.82}, {"member": "WC", "note": "In its lowest form the guest has taken a host atom's site, and pushed that atom out. Its own record lists a doubt.", "r²SCAN": 8.57, "r²SCAN+rVV10": 8.41, "PBEsol": 8.18, "RPBE": 8.77}, {"member": "W₂C", "r²SCAN": 5.28, "r²SCAN+rVV10": 5.08, "PBEsol": 5.21, "RPBE": 5.79}], "agreement": {"margin": 0.03, "all methods": {"on_each_member's_sign": {"agree": 15, "disagree": 0}, "on_each_pair's_order": {"agree": 102, "disagree": 3}}, "r²SCAN+rVV10 against r²SCAN": {"on_each_member's_sign": {"agree": 15, "disagree": 0}, "on_each_pair's_order": {"agree": 105, "disagree": 0}, "mean_difference": -0.139, "mean_absolute_difference_as_percent_of_the_mean_size": 3.1, "mean_absolute_difference_in_changes_between_members_as_percent_of_their_mean_size": 1.9}, "PBEsol against r²SCAN": {"on_each_member's_sign": {"agree": 15, "disagree": 0}, "on_each_pair's_order": {"agree": 102, "disagree": 2, "too_close_to_tell": 1}, "mean_difference": -0.187, "mean_absolute_difference_as_percent_of_the_mean_size": 5.8, "mean_absolute_difference_in_changes_between_members_as_percent_of_their_mean_size": 12.6}, "RPBE against r²SCAN": {"on_each_member's_sign": {"agree": 15, "disagree": 0}, "on_each_pair's_order": {"agree": 104, "disagree": 1}, "mean_difference": 0.35, "mean_absolute_difference_as_percent_of_the_mean_size": 7.8, "mean_absolute_difference_in_changes_between_members_as_percent_of_their_mean_size": 6.5}}}, {"quantity": "the static migration barrier in the easiest direction, in eV", "methods_and_checks": ["Calculated in VASP, in an ideal crystal, at r²SCAN's structures, which began from learned potentials' searches. The other methods are single points. We found no sound measurement for this sort of guest and host, so these values are unchecked."], "members": [{"member": "TiC", "note": "In its lowest form the guest has taken a host atom's site, and pushed that atom out. In the lowest interstitial at least one of the host's atoms has left its own site, which may take a high barrier. The values assume that such an atom stays near, though it may go off altogether and leave the guest with a vacancy. With vacancies in equilibrium, r²SCAN has at most about 10^-23 of the guests as interstitials at 400 °C. Its own record lists a doubt.", "r²SCAN": 5.98, "r²SCAN+rVV10": 6.18, "PBEsol": 5.61, "RPBE": 5.12}, {"member": "Ti₂AlC", "note": "With vacancies in equilibrium, r²SCAN has at most about 10^-5 of the guests as interstitials at 400 °C. Its own record lists a doubt.", "r²SCAN": 1.12, "r²SCAN+rVV10": 1.13, "PBEsol": 1.02, "RPBE": 1.02}, {"member": "Ti₃SiC₂", "note": "In its lowest form the guest has taken a host atom's site, and pushed that atom out. In the lowest interstitial at least one of the host's atoms has left its own site, which may take a high barrier. The values assume that such an atom stays near, though it may go off altogether and leave the guest with a vacancy. By the quicker settings, the guest in the undisturbed crystal lies about 8.7 eV higher, and would have a higher solution energy, a stronger binding to vacancies and perhaps a lower barrier, by up to that much. With vacancies in equilibrium, r²SCAN has at most about 10^-7 of the guests as interstitials at 400 °C. Its own record lists a doubt.", "r²SCAN": 1.27, "r²SCAN+rVV10": 1.29, "PBEsol": 1.14, "RPBE": 1.09}, {"member": "VC", "note": "In its lowest form the guest has taken a host atom's site, and pushed that atom out. In the lowest interstitial at least one of the host's atoms has left its own site, which may take a high barrier. The values assume that such an atom stays near, though it may go off altogether and leave the guest with a vacancy. By the quicker settings, the guest in the undisturbed crystal lies about 6.4 eV higher, and would have a higher solution energy, a stronger binding to vacancies and perhaps a lower barrier, by up to that much. With vacancies in equilibrium, r²SCAN has at most about 10^-27 of the guests as interstitials at 400 °C. Its own record lists a doubt.", "r²SCAN": 4.89, "r²SCAN+rVV10": 5.04, "PBEsol": 4.46, "RPBE": 4.25}, {"member": "V₂AlC", "note": "With vacancies in equilibrium, r²SCAN has at most about 10^-6 of the guests as interstitials at 400 °C. Its own record lists a doubt.", "r²SCAN": 1.89, "r²SCAN+rVV10": 1.89, "PBEsol": 1.64, "RPBE": 1.68}, {"member": "ZrC", "note": "In its lowest form the guest has taken a host atom's site, and pushed that atom out. With vacancies in equilibrium, r²SCAN has at most about 10^-22 of the guests as interstitials at 400 °C. Its own record lists a doubt.", "r²SCAN": 5.74, "r²SCAN+rVV10": 5.7, "PBEsol": 5.34, "RPBE": 5.33}, {"member": "NbC", "note": "In its lowest form the guest has taken a host atom's site, and pushed that atom out. With vacancies in equilibrium, r²SCAN has at most about 10^-34 of the guests as interstitials at 400 °C. Its own record lists a doubt.", "r²SCAN": 4.18, "r²SCAN+rVV10": 4.17, "PBEsol": 4.06, "RPBE": 3.96}, {"member": "Mo₂C", "note": "This crystal has empty places, and in the lowest interstitial at least one of its atoms has left its own site, which may take a high barrier. The values assume that such an atom stays near, though it may go off altogether and leave the guest with a vacancy. By the quicker settings, the guest in the undisturbed crystal lies about 0.4 eV higher, and would have a higher solution energy, a stronger binding to vacancies and perhaps a lower barrier, by up to that much. With vacancies in equilibrium, r²SCAN has at most about 10^-11 of the guests as interstitials at 400 °C. Its own record lists a doubt.", "r²SCAN": 0.64, "r²SCAN+rVV10": 0.64, "PBEsol": 0.67, "RPBE": 0.63}, {"member": "hexagonal MoC", "note": "In its lowest form the guest has taken a host atom's site, and pushed that atom out. In the lowest interstitial at least one of the host's atoms has left its own site, which may take a high barrier. The values assume that such an atom stays near, though it may go off altogether and leave the guest with a vacancy. By the quicker settings, the guest in the undisturbed crystal lies about 5.3 eV higher, and would have a higher solution energy, a stronger binding to vacancies and perhaps a lower barrier, by up to that much. With vacancies in equilibrium, r²SCAN has at most about 10^-29 of the guests as interstitials at 400 °C. Its own record lists a doubt.", "r²SCAN": 5.85, "r²SCAN+rVV10": 5.91, "PBEsol": 5.89, "RPBE": 5.37}, {"member": "HfC", "note": "In its lowest form the guest has taken a host atom's site, and pushed that atom out. With vacancies in equilibrium, r²SCAN has at most about 10^-27 of the guests as interstitials at 400 °C. Its own record lists a doubt.", "r²SCAN": 5.41, "r²SCAN+rVV10": 5.39, "PBEsol": 5.17, "RPBE": 4.94}, {"member": "TaC", "note": "In its lowest form the guest has taken a host atom's site, and pushed that atom out. With vacancies in equilibrium, r²SCAN has at most about 10^-36 of the guests as interstitials at 400 °C. Its own record lists a doubt.", "r²SCAN": 3.65, "r²SCAN+rVV10": 3.62, "PBEsol": 3.25, "RPBE": 3.3}, {"member": "Ta₂AlC", "r²SCAN": 2.43, "r²SCAN+rVV10": 2.43, "PBEsol": 2.17, "RPBE": 2.18}, {"member": "Ta₂C", "note": "In its lowest form the guest has taken a host atom's site, and pushed that atom out. This crystal has empty places, and in the lowest interstitial at least one of its atoms has left its own site, which may take a high barrier. The values assume that such an atom stays near, though it may go off altogether and leave the guest with a vacancy. By the quicker settings, the guest in the undisturbed crystal lies about 0.4 eV higher, and would have a higher solution energy, a stronger binding to vacancies and perhaps a lower barrier, by up to that much. With vacancies in equilibrium, r²SCAN has at most about 10^-4 of the guests as interstitials at 400 °C. Its own record lists a doubt.", "r²SCAN": 2.33, "r²SCAN+rVV10": 2.4, "PBEsol": 2.67, "RPBE": 2.2}, {"member": "WC", "note": "In its lowest form the guest has taken a host atom's site, and pushed that atom out. With vacancies in equilibrium, r²SCAN has at most about 10^-39 of the guests as interstitials at 400 °C. Its own record lists a doubt.", "r²SCAN": 4.91, "r²SCAN+rVV10": 4.91, "PBEsol": 4.73, "RPBE": 4.52}, {"member": "W₂C", "note": "With vacancies in equilibrium, r²SCAN has at most about 10^-19 of the guests as interstitials at 400 °C. Its own record lists a doubt.", "r²SCAN": 1.25, "r²SCAN+rVV10": 1.28, "PBEsol": 0.89, "RPBE": 1.01}], "agreement": {"margin": 0.03, "all methods": {"on_each_member's_sign": {"agree": 15, "disagree": 0}, "on_each_pair's_order": {"agree": 99, "disagree": 5, "too_close_to_tell": 1}}, "r²SCAN+rVV10 against r²SCAN": {"on_each_member's_sign": {"agree": 15, "disagree": 0}, "on_each_pair's_order": {"agree": 102, "disagree": 0, "too_close_to_tell": 3}, "mean_difference": 0.0293, "mean_absolute_difference_as_percent_of_the_mean_size": 1.2, "mean_absolute_difference_in_changes_between_members_as_percent_of_their_mean_size": 3.0}, "PBEsol against r²SCAN": {"on_each_member's_sign": {"agree": 15, "disagree": 0}, "on_each_pair's_order": {"agree": 100, "disagree": 3, "too_close_to_tell": 2}, "mean_difference": -0.189, "mean_absolute_difference_as_percent_of_the_mean_size": 7.1, "mean_absolute_difference_in_changes_between_members_as_percent_of_their_mean_size": 10.2}, "RPBE against r²SCAN": {"on_each_member's_sign": {"agree": 15, "disagree": 0}, "on_each_pair's_order": {"agree": 99, "disagree": 2, "too_close_to_tell": 4}, "mean_difference": -0.329, "mean_absolute_difference_as_percent_of_the_mean_size": 9.6, "mean_absolute_difference_in_changes_between_members_as_percent_of_their_mean_size": 10.9}}}, {"quantity": "log₁₀ of a lone interstitial's diffusivity in m²/s, in the fastest direction at 400 °C, by transition-state theory with the guest's own vibrations", "methods_and_checks": ["Calculated in VASP, in an ideal crystal, at r²SCAN's structures, which began from learned potentials' searches. The other methods are single points. We found no sound measurement for this sort of guest and host, so these values are unchecked."], "members": [{"member": "TiC", "note": "In its lowest form the guest has taken a host atom's site, and pushed that atom out. In the lowest interstitial at least one of the host's atoms has left its own site, which may take a high barrier. The values assume that such an atom stays near, though it may go off altogether and leave the guest with a vacancy. With vacancies in equilibrium, r²SCAN has at most about 10^-23 of the guests as interstitials at 400 °C. Its own record lists a doubt.", "r²SCAN+rVV10": -52.6, "PBEsol": -48.2, "RPBE": -44.7}, {"member": "Ti₂AlC", "note": "With vacancies in equilibrium, r²SCAN has at most about 10^-5 of the guests as interstitials at 400 °C. Its own record lists a doubt.", "r²SCAN": -14.2, "r²SCAN+rVV10": -14.2, "PBEsol": -13.2, "RPBE": -13.4}, {"member": "Ti₃SiC₂", "note": "In its lowest form the guest has taken a host atom's site, and pushed that atom out. In the lowest interstitial at least one of the host's atoms has left its own site, which may take a high barrier. The values assume that such an atom stays near, though it may go off altogether and leave the guest with a vacancy. By the quicker settings, the guest in the undisturbed crystal lies about 8.7 eV higher, and would have a higher solution energy, a stronger binding to vacancies and perhaps a lower barrier, by up to that much. With vacancies in equilibrium, r²SCAN has at most about 10^-7 of the guests as interstitials at 400 °C. Its own record lists a doubt.", "r²SCAN": -16.9, "r²SCAN+rVV10": -17.1, "PBEsol": -16.0, "RPBE": -15.5}, {"member": "VC", "note": "In its lowest form the guest has taken a host atom's site, and pushed that atom out. In the lowest interstitial at least one of the host's atoms has left its own site, which may take a high barrier. The values assume that such an atom stays near, though it may go off altogether and leave the guest with a vacancy. By the quicker settings, the guest in the undisturbed crystal lies about 6.4 eV higher, and would have a higher solution energy, a stronger binding to vacancies and perhaps a lower barrier, by up to that much. With vacancies in equilibrium, r²SCAN has at most about 10^-27 of the guests as interstitials at 400 °C. Its own record lists a doubt.", "r²SCAN": -42.8, "r²SCAN+rVV10": -43.9, "PBEsol": -39.9, "RPBE": -37.9}, {"member": "V₂AlC", "note": "With vacancies in equilibrium, r²SCAN has at most about 10^-6 of the guests as interstitials at 400 °C. Its own record lists a doubt.", "r²SCAN": -20.3, "r²SCAN+rVV10": -20.3, "PBEsol": -18.4, "RPBE": -18.7}, {"member": "ZrC", "note": "In its lowest form the guest has taken a host atom's site, and pushed that atom out. With vacancies in equilibrium, r²SCAN has at most about 10^-22 of the guests as interstitials at 400 °C. Its own record lists a doubt.", "r²SCAN": -50.7, "r²SCAN+rVV10": -50.5, "PBEsol": -48.1, "RPBE": -47.8}, {"member": "NbC", "note": "In its lowest form the guest has taken a host atom's site, and pushed that atom out. With vacancies in equilibrium, r²SCAN has at most about 10^-34 of the guests as interstitials at 400 °C. Its own record lists a doubt.", "r²SCAN": -39.3, "r²SCAN+rVV10": -39.2, "PBEsol": -38.3, "RPBE": -37.5}, {"member": "Mo₂C", "note": "This crystal has empty places, and in the lowest interstitial at least one of its atoms has left its own site, which may take a high barrier. The values assume that such an atom stays near, though it may go off altogether and leave the guest with a vacancy. By the quicker settings, the guest in the undisturbed crystal lies about 0.4 eV higher, and would have a higher solution energy, a stronger binding to vacancies and perhaps a lower barrier, by up to that much. With vacancies in equilibrium, r²SCAN has at most about 10^-11 of the guests as interstitials at 400 °C. Its own record lists a doubt.", "r²SCAN": -11.6, "r²SCAN+rVV10": -11.7, "PBEsol": -12.0, "RPBE": -11.6}, {"member": "hexagonal MoC", "note": "In its lowest form the guest has taken a host atom's site, and pushed that atom out. In the lowest interstitial at least one of the host's atoms has left its own site, which may take a high barrier. The values assume that such an atom stays near, though it may go off altogether and leave the guest with a vacancy. By the quicker settings, the guest in the undisturbed crystal lies about 5.3 eV higher, and would have a higher solution energy, a stronger binding to vacancies and perhaps a lower barrier, by up to that much. With vacancies in equilibrium, r²SCAN has at most about 10^-29 of the guests as interstitials at 400 °C. Its own record lists a doubt.", "r²SCAN": -50.4, "r²SCAN+rVV10": -50.8, "PBEsol": -50.7, "RPBE": -46.8}, {"member": "HfC", "note": "In its lowest form the guest has taken a host atom's site, and pushed that atom out. With vacancies in equilibrium, r²SCAN has at most about 10^-27 of the guests as interstitials at 400 °C. Its own record lists a doubt.", "r²SCAN": -48.3, "r²SCAN+rVV10": -48.2, "PBEsol": -46.3, "RPBE": -44.9}, {"member": "TaC", "note": "In its lowest form the guest has taken a host atom's site, and pushed that atom out. With vacancies in equilibrium, r²SCAN has at most about 10^-36 of the guests as interstitials at 400 °C. Its own record lists a doubt.", "r²SCAN": -34.8, "r²SCAN+rVV10": -34.6, "PBEsol": -31.8, "RPBE": -32.2}, {"member": "Ta₂AlC", "r²SCAN": -24.1, "r²SCAN+rVV10": -24.0, "PBEsol": -22.1, "RPBE": -22.1}, {"member": "Ta₂C", "note": "In its lowest form the guest has taken a host atom's site, and pushed that atom out. This crystal has empty places, and in the lowest interstitial at least one of its atoms has left its own site, which may take a high barrier. The values assume that such an atom stays near, though it may go off altogether and leave the guest with a vacancy. By the quicker settings, the guest in the undisturbed crystal lies about 0.4 eV higher, and would have a higher solution energy, a stronger binding to vacancies and perhaps a lower barrier, by up to that much. With vacancies in equilibrium, r²SCAN has at most about 10^-4 of the guests as interstitials at 400 °C. Its own record lists a doubt.", "r²SCAN": -25.0, "r²SCAN+rVV10": -25.5, "PBEsol": -27.2, "RPBE": -23.9}, {"member": "WC", "note": "In its lowest form the guest has taken a host atom's site, and pushed that atom out. With vacancies in equilibrium, r²SCAN has at most about 10^-39 of the guests as interstitials at 400 °C. Its own record lists a doubt.", "r²SCAN": -43.3, "r²SCAN+rVV10": -43.4, "PBEsol": -42.0, "RPBE": -40.4}, {"member": "W₂C", "note": "With vacancies in equilibrium, r²SCAN has at most about 10^-19 of the guests as interstitials at 400 °C. Its own record lists a doubt.", "r²SCAN": -15.8, "r²SCAN+rVV10": -16.0, "PBEsol": -13.1, "RPBE": -13.9}]}]}